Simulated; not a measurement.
{"formula": "Sr2HfTe4", "space_group": "Pbam", "property": "orbital make-up of the electronic states", "method": {"name": "r²SCAN+rVV10, with Löwdin's projections of the states", "program": "our DFT code", "known_error": "In our tests on 61 crystals, our DFT code and VASP agreed within 0.05 eV on a centre and 1 point on a share nine times in ten, but another choice of orbitals often changes a share by 10 to 60% of itself, and typically moves a centre by 0.1 eV, or by 0.3 for an early metal's d and 0.7 for a metal's p."}, "notes": ["Our DFT code projects the states on free atoms' orbitals, made orthogonal by Löwdin's method, and our own script averages over energy, so counts and shares are approximate.", "A shell's centre is the mean energy of the middle 80% of its filled states, over all its element's atoms, and its marks are the means around their 10% and 90% points. Its count includes its share of the bonds, so a formally empty shell has one too.", "Energies are from the valence-band top, and states are counted down to −17 eV. A shell may have gaps between its marks, so its centre is a mean and needn't be a level. Weight in a distant band can pull a mark far out, and the centre too.", "The shares of the highest filled and the lowest empty state are means over any states that are degenerate with them. Those within 0.3 eV can differ, since a flatter band nearby can outweigh that state.", "The rest of the states lies in shells that aren't named, such as most elements' outer s, or in no orbital, as between the atoms. Most metals' empty p shells aren't projected on, so their neighbours' counts and shares take in part of that weight.", "The empty d shell of Sr is projected on for the shares, and not for the counts.", "The d shell of Sr is wide enough to take in part of the neighbours' states, so its weight in the filled states can be too high.", "These states are calculated without spin–orbit coupling, which would split Hf 5d and Te 5p.", "The remaining notes are on the crystal's structure and ground state.", "Without spin–orbit coupling, a narrow gap in r²SCAN+rVV10 of a compound of Sb, Te, Hg or Tl can be too wide as well as too narrow.", "With spin–orbit coupling a gap in r²SCAN+rVV10 is usually too narrow, so it needn't be nearer the real one than the gap without."], "structure": {"cell": {"a": 8.207, "b": 13.351, "c": 4.421}, "sites": [["Sr", "4g", 0.0947, 0.321, 0], ["Hf", "2b", 0, 0, 0.5], ["Te", "4g", 0.2261, 0.0512, 0], ["Te", "4h", 0.1192, 0.7993, 0.5]], "relaxed_in": "r²SCAN+rVV10", "starting_structure": "a guess, made by putting other elements into a known structure and scaling its cell"}, "values": {"filled_shells": {"Hf 5d": {"electrons_per_atom": 2.6, "centre_eV": null, "lower_mark_eV": null, "upper_mark_eV": -1.6}, "Te 5s": {"electrons_per_atom": 1.8, "centre_eV": -10.64, "lower_mark_eV": -11.2, "upper_mark_eV": -9.7}, "Te 5p": {"electrons_per_atom": 5.0, "centre_eV": -2.22, "lower_mark_eV": -3.7, "upper_mark_eV": -0.9}}, "shares_within_0.3_eV_of_the_valence_band_top_percent": {"Te 5p": 92, "Sr 4d": 3, "Hf 5d": 2, "Te 5s": 1, "the rest": 2}, "shares_within_0.3_eV_of_the_conduction_band_bottom_percent": {"Hf 5d": 79, "Te 5p": 6, "Sr 4d": 4, "Te 5s": 1, "the rest": 10}, "shares_of_the_highest_filled_state_percent": {"Te 5p": 96, "Sr 4d": 2, "the rest": 2}, "shares_of_the_lowest_empty_state_percent": {"Hf 5d": 76, "Sr 4d": 11, "Te 5p": 2, "Te 5s": 1, "the rest": 11}}, "ground_state": {"method": "r²SCAN+rVV10", "program": "our DFT code", "energy_above_hull_meV_per_atom": 86, "magnetic_order": "none"}, "notes_on_the_results": {"notes": ["Part of Hf 5d lies far down, among the s bands, which pull its lower mark down to −8.4 eV, and can pull its centre too, which comes out at −2.97 eV, so neither is given as a value."]}, "run_times": {"this_property": ["Our DFT code, r²SCAN+rVV10 single point with density of states, 2 runs (14 atoms, 84 k-points, 455-point k-mesh for the density of states): 35 to 73 s each on 16 vCPUs (AMD EPYC).", "Of these, the runs added for the analysis of the shells (methods run: r²SCAN+rVV10) used 9.3 vCPU-minutes.", "Of these, the runs added for the analysis of the band edges (methods run: r²SCAN+rVV10) used 19 vCPU-minutes.", "A calculation may also rest on runs that weren't added for it."]}}